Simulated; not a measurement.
{"material": "Fm-3m CoSi₂(111) on R-3 ZnTiO₃(0001)", "family": "metals on semiconductors and insulators", "design": {"substrate": "ZnTiO3", "film": "CoSi2", "fit": 1}, "method": "One abrupt interface between two stoichiometric slabs in vacuum, at 0 K, with the film strained to the substrate. Indices are on the axes of each space group's standard setting. Each crystal was relaxed beforehand in r²SCAN+rVV10 in VASP. The learned potential PET-MAD ranked its faces and endings, and with D3 chose the arrangement, and but for magnetic metals and some other magnets set the film's thinning and inner displacements and each slab's far face, which DFT holds as they are. r²SCAN+rVV10 in our DFT code (PAW, 480 eV, dipole correction) relaxed up to 6 Å on each side of the interface, and the same atoms of each slab alone, for up to three pairs of endings. The values are those of the pair with the highest work of separation less the cost of its two cuts, which is the potential's less what the bare slabs gain in DFT. Band edges are those of the unstrained bulk crystals in HSE06, plus any spin–orbit shift from r²SCAN in VASP, lined up by the atoms' potentials in each slab's middle, and followed to the interface along any field there.", "check_against_measurements": {"summary": "The barriers were compared with published measurements on 249 pairs, whatever face was measured and with a pair's two barriers related by its measured gap, and were 0.45 eV off for electrons and 0.53 for holes (root mean square), with the largest misses on wide gaps. Their differences between two substrates under one metal beat predicting none, though for electrons only narrowly without the gaps of over 5 eV, but those between two metals on one substrate didn't: they were 0.44 eV off against 0.38, though 70% of those measured at 0.2 eV or more had the right sign. The works were compared with those of 62 pairs, mostly from liquid drops on ceramics or glass and then raised by 28% (the median by which the solid metals' calculated surface energies exceed their liquids' measured surface tensions), and were 0.76 J/m² too high on average, most of all on nitrides, SiC and diamond, and their differences were worse than predicting none (1.04 against 0.54 J/m²). The dipole is unchecked. Where two metals' barriers were calculated to differ by 0.65 eV or more, the measured difference was typically a third of that, so a ranking of metals is the calculation's, and may not hold in real contacts. The 25 electron barriers that were calculated at 0.6 eV or less, with 1.5 eV or more for holes, were 0.5 eV too low on average. About a fifth of the library was added after this comparison: most of its magnets, ordered alloys and semimetals, every crystal of over 24 atoms, and those with Pr, Nd or a noble gas. Eleven electron barriers with those metals, seven of them Cr's, were then 0.77 eV off, or 0.43 without Cr on BN, which was 2.2 eV too low. Three more were stopped unfinished.", "properties": {"electron barrier": {"bar": "missed, with an error in a change of substrate of 0.63 eV, against a bar of 0.40 and 1.31 for predicting no change", "least_change_taken_as_resolved": "0.65 eV"}, "hole barrier": {"bar": "missed, with an error in a change of substrate of 0.80 eV, against a bar of 0.40 and 1.71 for predicting no change", "least_change_taken_as_resolved": "0.8 eV"}}, "failed": {"a barrier's change between two metals on one substrate": "an error of 0.44 eV, against a bar of 0.40 and 0.38 for predicting no change", "work of separation": "an error in a change of 1.04 J/m², against a bar of 0.45 and 0.54 for predicting no change"}}, "known_limit": "Against measurements of liquid metals on crystals with a gap, this method's works of separation did worse than predicting no change. They are those of ideal, clean faces, and can be many times the measured ones, above all on diamond, SiC and nitrides. Our DFT code often warns that a k-mesh, which is shifted off Γ, lacks the crystal's symmetry. For 107 bulk crystals with that warning, the HSE06 gaps were within 0.1 eV of VASP's. Its effect on the slabs is untested.", "warnings": ["Nothing tests how far the two crystals would react in time, or whether this interface could be grown. Other faces, endings or oxygen contents can give very different values."], "substrate": {"formula": "ZnTiO3", "space_group": "R-3", "lattice_lengths_A": [5.069, 5.069, 13.822], "face": "(0001)", "cells_in_the_ending": 1, "outer_planes_before_relaxing": "Zn, O₃ at 0.8 Å, Ti at 1.6 Å, Ti at 2.2 Å", "on_the_relaxed_bare_face": "each element's outermost atom lies at a depth of 0.0 Å for Zn, 0.2 Å for O and 1.1 Å for Ti", "hse06_gap_eV": 4.76, "r2scan_rvv10_gap_without_spin_orbit_coupling_eV": 3.45, "spin_orbit_coupling_included": true, "bare_ionisation_energy_eV": 7.42, "bare_electron_affinity_eV": 2.66}, "film": {"formula": "CoSi2", "space_group": "Fm-3m", "lattice_lengths_A": [5.308, 5.308, 5.308], "face": "(111)", "cells_in_the_ending": 1, "outer_planes_before_relaxing": "Si, Co at 0.8 Å, Si at 1.5 Å", "on_the_relaxed_bare_face": "each element's outermost atom lies at a depth of 0.0 Å for Si and 0.6 Å for Co", "note": "The lattice lengths are the unstrained crystal's, and the bare levels the strained film's.", "bare_work_function_eV": 5.17}, "fit": "7 cells of CoSi₂(111) on 4 of ZnTiO₃(0001), with [12-3] along [1-210], in 89.0 Å² and 244 atoms; the film is strained by +2.1% and +2.1% in the plane and −1.2% along its normal", "values": {"electron_barrier_eV": 0.94, "hole_barrier_eV": 3.82, "work_of_separation_J_per_m2": 1.16, "shortest_distance_across_A": 1.78, "interface_dipole_eV": 1.56}, "standard_errors": {}, "definitions": {"electron_barrier_eV": "The substrate's conduction edge less the Fermi level.", "hole_barrier_eV": "The Fermi level less the substrate's valence edge.", "work_of_separation_J_per_m2": "The energy to part the interface into two relaxed slabs, with the film still strained.", "shortest_distance_across_A": "The shortest distance between an atom of the substrate and one of the film.", "interface_dipole_eV": "How far joining raises the film's levels against the substrate's, from where a common vacuum level puts them."}, "search": ["the learned potential PET-MAD, with D3's dispersion, relaxed 32 placings, and has a work of separation of 1.16 J/m² for this one", "ZnTiO₃ ends, before relaxing and in one cell of its face, in Zn, O₃ at 0.8 Å, Ti at 1.6 Å, Ti at 2.2 Å", "CoSi₂ ends, before relaxing and in one cell of its face, in Si, Co at 0.8 Å, Si at 1.5 Å"], "other_endings": [], "bonding": "shortest distance across 1.78 Å (Si–O, the film's atom first); contacts within 1.17 times their covalent radii and 0.7 Å of both atoms' shortest: Si–O 3.4 per nm² at 1.78 Å, Si–Zn 3.4 per nm² at 2.39 Å, Co–Zn 3.4 per nm² at 2.45–2.46 Å", "structure": {"cell_A": [[10.139, 0.0, 0.0], [-5.069, 8.78, 0.0], [0.0, 0.0, 43.2]], "symbols": "Zn O O O Ti Ti O O O Zn Zn O O O Ti Ti O O O Zn Zn O O O Ti Ti O O O Zn Zn O O O Ti Ti O O O Zn Zn O O O Ti Ti O O O Zn Zn O O O Ti Ti O O O Zn Zn O O O Ti Ti O O O Zn Zn O O O Ti Ti O O O Zn Zn O O O Ti Ti O O O Zn Zn O O O Ti Ti O O O Zn Zn O O O Ti Ti O O O Zn Zn O O O Ti Ti O O O Zn Zn O O O Ti Ti O O O Zn Zn O O O Ti Ti O O O Zn Zn O O O Ti Ti O O O Zn Zn O O O Ti Ti O O O Zn Si Co Si Si Co Si Si Co Si Si Co Si Si Co Si Si Co Si Si Co Si Si Co Si Si Co Si Si Co Si Si Co Si Si Co Si Si Co Si Si Co Si Si Co Si Si Co Si Si Co Si Si Co Si Si Co Si Si Co Si Si Co Si Si Co Si Si Co Si Si Co Si Si Co Si Si Co Si Si Co Si Si Co Si", "substrate_atoms": 160, "positions_from_the_learned_potential_A": [[5.07, 8.78, 7.13], [3.21, 0.05, 7.36], [3.42, 2.76, 7.37], [0.97, 1.58, 7.37], [-0.0, 2.92, 8.19], [2.53, 1.46, 8.68], [-0.72, 4.33, 9.55], [-0.86, 1.6, 9.54], [1.57, 2.84, 9.55], [5.07, 8.78, 10.41], [-0.0, 2.93, 11.12], [3.23, 3.0, 11.97], [0.85, 1.3, 11.97], [3.52, 0.09, 11.97], [2.53, 1.46, 12.78], [-0.0, 0.0, 13.34], [1.83, 2.85, 14.16], [1.68, 0.16, 14.16], [4.09, 1.38, 14.16], [-0.0, 2.93, 14.99], [2.53, 1.46, 15.74], [0.7, 1.54, 16.57], [0.85, 4.23, 16.57], [-1.55, 3.01, 16.57], [-0.0, 0.0, 17.39], [-0.0, 2.93, 17.95], [-0.7, 1.39, 18.77], [1.68, 3.09, 18.77], [-0.98, 4.3, 18.77], [2.56, 1.47, 19.52], [0.0, 0.0, 20.25], [3.16, 0.06, 21.22], [3.34, 2.76, 21.07], [0.81, 1.39, 21.49], [0.03, 3.05, 22.08], [2.55, 1.58, 22.46], [-0.73, 4.34, 23.3], [9.01, 1.54, 23.86], [1.64, 2.97, 23.25], [5.07, 8.78, 23.15], [7.6, 4.39, 7.13], [0.68, 4.44, 7.36], [0.88, 7.15, 7.37], [-1.57, 5.97, 7.37], [-2.54, 7.31, 8.19], [-0.0, 5.85, 8.68], [-3.25, 8.72, 9.55], [-3.4, 5.99, 9.54], [-0.96, 7.23, 9.55], [7.6, 4.39, 10.41], [-2.54, 7.32, 11.12], [0.7, 7.39, 11.97], [-1.68, 5.69, 11.97], [0.98, 4.48, 11.97], [-0.0, 5.85, 12.78], [-2.53, 4.39, 13.34], [-0.7, 7.24, 14.16], [-0.85, 4.55, 14.16], [1.55, 5.77, 14.16], [-2.53, 7.32, 14.99], [-0.0, 5.85, 15.74], [-1.83, 5.93, 16.57], [-1.68, 8.62, 16.57], [-4.09, 7.4, 16.57], [-2.53, 4.39, 17.39], [-2.53, 7.32, 17.95], [-3.23, 5.78, 18.77], [-0.85, 7.48, 18.77], [-3.52, 8.69, 18.77], [0.0, 5.85, 19.53], [-2.49, 4.33, 20.34], [0.69, 4.45, 21.13], [0.88, 7.16, 21.13], [-1.56, 5.96, 21.13], [-2.44, 7.24, 22.09], [0.0, 5.86, 22.53], [1.89, 0.21, 23.86], [-3.32, 5.88, 23.25], [-0.94, 7.25, 23.3], [7.57, 4.25, 24.09], [-0.0, 8.78, 7.13], [8.28, 0.05, 7.36], [8.49, 2.76, 7.37], [6.04, 1.58, 7.37], [5.07, 2.92, 8.19], [7.6, 1.46, 8.68], [4.35, 4.33, 9.55], [4.21, 1.6, 9.54], [6.64, 2.84, 9.55], [-0.0, 8.78, 10.41], [5.07, 2.93, 11.12], [8.3, 3.0, 11.97], [5.92, 1.3, 11.97], [8.59, 0.09, 11.97], [7.6, 1.46, 12.78], [5.07, 0.0, 13.34], [6.9, 2.85, 14.16], [6.75, 0.16, 14.16], [9.16, 1.38, 14.16], [5.07, 2.93, 14.99], [7.6, 1.46, 15.74], [5.77, 1.54, 16.57], [5.92, 4.23, 16.57], [3.52, 3.01, 16.57], [5.07, 0.0, 17.39], [5.07, 2.93, 17.95], [4.37, 1.39, 18.77], [6.75, 3.09, 18.77], [4.09, 4.3, 18.77], [7.59, 1.48, 19.52], [-0.07, 8.78, 20.34], [3.47, 8.78, 21.5], [8.51, 2.71, 21.22], [6.09, 1.51, 21.07], [5.07, 2.93, 21.97], [7.5, 1.42, 22.46], [4.36, 4.3, 23.17], [4.24, 1.63, 23.16], [6.61, 2.86, 23.17], [4.97, 0.11, 24.09], [2.53, 4.39, 7.13], [5.75, 4.44, 7.36], [5.95, 7.15, 7.37], [3.5, 5.97, 7.37], [2.53, 7.31, 8.19], [5.07, 5.85, 8.68], [1.82, 8.72, 9.55], [1.67, 5.99, 9.54], [4.11, 7.23, 9.55], [2.53, 4.39, 10.41], [2.53, 7.32, 11.12], [5.77, 7.39, 11.97], [3.39, 5.69, 11.97], [6.05, 4.48, 11.97], [5.07, 5.85, 12.78], [2.53, 4.39, 13.34], [4.37, 7.24, 14.16], [4.22, 4.55, 14.16], [6.62, 5.77, 14.16], [2.53, 7.32, 14.99], [5.07, 5.85, 15.74], [3.23, 5.93, 16.57], [3.39, 8.62, 16.57], [0.98, 7.4, 16.57], [2.53, 4.39, 17.39], [2.53, 7.32, 17.95], [1.83, 5.78, 18.77], [4.22, 7.48, 18.77], [1.55, 8.69, 18.77], [5.06, 5.83, 19.52], [2.57, 4.46, 20.34], [5.79, 4.52, 21.07], [-4.27, 7.4, 21.5], [3.54, 6.02, 21.22], [2.42, 7.28, 22.08], [5.17, 5.79, 22.46], [1.68, 8.72, 23.25], [1.68, 5.98, 23.29], [4.3, 7.04, 23.86], [2.68, 4.43, 24.08], [-1.45, 7.54, 36.07], [-0.0, 5.87, 35.47], [-2.18, 5.45, 34.75], [-0.0, 5.87, 33.19], [-2.18, 5.46, 32.45], [-1.45, 7.54, 31.73], [-2.19, 5.45, 30.16], [-1.47, 7.56, 29.46], [-0.01, 5.87, 28.85], [-1.51, 7.59, 27.18], [-0.0, 5.86, 26.66], [-2.14, 5.47, 26.09], [5.79, 5.03, 36.07], [7.24, 3.37, 35.47], [5.07, 2.95, 34.75], [7.24, 3.36, 33.19], [5.06, 2.95, 32.45], [5.79, 5.04, 31.73], [5.07, 2.94, 30.15], [5.78, 5.03, 29.43], [7.23, 3.36, 28.69], [5.75, 5.02, 27.14], [7.25, 3.34, 26.36], [5.07, 2.93, 25.86], [-0.01, 0.02, 36.07], [-3.62, 7.13, 35.47], [4.34, 6.71, 34.75], [-3.63, 7.13, 33.19], [4.34, 6.71, 32.45], [-0.0, 0.02, 31.73], [4.35, 6.71, 30.16], [-0.01, 0.02, 29.38], [-3.63, 7.13, 28.73], [-0.0, 0.0, 27.03], [-3.64, 7.09, 26.49], [4.32, 6.75, 25.58], [2.89, 2.53, 36.07], [4.34, 0.86, 35.47], [2.17, 0.44, 34.75], [4.34, 0.85, 33.19], [2.17, 0.44, 32.45], [2.89, 2.53, 31.73], [2.16, 0.44, 30.16], [2.9, 2.52, 29.43], [4.34, 0.86, 28.69], [2.91, 2.48, 27.14], [4.33, 0.84, 26.36], [2.14, 0.37, 25.58], [2.17, 6.29, 36.07], [3.62, 4.62, 35.47], [1.44, 4.2, 34.75], [3.62, 4.62, 33.19], [1.44, 4.2, 32.45], [2.17, 6.29, 31.73], [1.45, 4.18, 30.16], [2.19, 6.29, 29.45], [3.62, 4.61, 28.69], [2.25, 6.3, 27.17], [3.62, 4.61, 26.37], [1.41, 4.2, 26.09], [6.51, 1.27, 36.07], [2.89, 8.38, 35.47], [0.72, 7.96, 34.75], [2.89, 8.38, 33.19], [0.72, 7.96, 32.45], [6.51, 1.27, 31.73], [0.73, 7.97, 30.16], [6.51, 1.28, 29.43], [2.9, 8.38, 28.73], [6.54, 1.29, 27.14], [2.88, 8.39, 26.49], [0.73, 7.9, 26.09], [-0.73, 3.78, 36.07], [0.72, 2.11, 35.47], [8.69, 1.69, 34.75], [0.72, 2.11, 33.19], [8.68, 1.69, 32.45], [-0.73, 3.78, 31.73], [8.68, 1.67, 30.16], [-0.74, 3.76, 29.45], [0.72, 2.1, 28.73], [-0.75, 3.68, 27.17], [0.75, 2.09, 26.49], [8.75, 1.67, 25.58]], "relaxed_positions_A": [[5.07, 8.78, 7.13], [3.21, 0.05, 7.36], [3.42, 2.76, 7.37], [0.97, 1.58, 7.37], [-0.0, 2.92, 8.19], [2.53, 1.46, 8.68], [-0.72, 4.33, 9.55], [-0.86, 1.6, 9.54], [1.57, 2.84, 9.55], [5.07, 8.78, 10.41], [-0.0, 2.93, 11.12], [3.23, 3.0, 11.97], [0.85, 1.3, 11.97], [3.52, 0.09, 11.97], [2.53, 1.46, 12.78], [0.0, 0.0, 13.34], [1.83, 2.85, 14.16], [1.68, 0.16, 14.16], [4.09, 1.38, 14.16], [0.0, 2.93, 14.99], [2.53, 1.46, 15.74], [0.7, 1.54, 16.57], [0.85, 4.23, 16.57], [-1.55, 3.01, 16.57], [0.0, 0.0, 17.39], [0.0, 2.93, 17.95], [-0.7, 1.39, 18.77], [1.68, 3.09, 18.77], [-0.98, 4.3, 18.77], [2.56, 1.47, 19.57], [-0.0, 0.0, 20.3], [3.14, 0.06, 21.2], [3.34, 2.76, 21.07], [0.82, 1.41, 21.46], [0.03, 3.06, 22.09], [2.53, 1.58, 22.49], [-0.75, 4.33, 23.29], [9.0, 1.54, 23.86], [1.64, 2.98, 23.24], [5.07, 8.78, 23.36], [7.6, 4.39, 7.13], [0.68, 4.44, 7.36], [0.88, 7.15, 7.37], [-1.57, 5.97, 7.37], [-2.54, 7.31, 8.19], [-0.0, 5.85, 8.68], [-3.25, 8.72, 9.55], [-3.4, 5.99, 9.54], [-0.96, 7.23, 9.55], [7.6, 4.39, 10.41], [-2.54, 7.32, 11.12], [0.7, 7.39, 11.97], [-1.68, 5.69, 11.97], [0.98, 4.48, 11.97], [0.0, 5.85, 12.78], [-2.53, 4.39, 13.34], [-0.7, 7.24, 14.16], [-0.85, 4.55, 14.16], [1.55, 5.77, 14.16], [-2.53, 7.32, 14.99], [0.0, 5.85, 15.74], [-1.83, 5.93, 16.57], [-1.68, 8.62, 16.57], [-4.09, 7.4, 16.57], [-2.53, 4.39, 17.39], [-2.53, 7.32, 17.95], [-3.23, 5.78, 18.77], [-0.85, 7.48, 18.77], [-3.52, 8.69, 18.77], [-0.0, 5.85, 19.57], [-2.49, 4.32, 20.38], [0.68, 4.46, 21.12], [0.87, 7.14, 21.12], [-1.55, 5.96, 21.12], [-2.44, 7.23, 22.09], [0.0, 5.85, 22.58], [1.91, 0.22, 23.87], [-3.31, 5.87, 23.24], [-0.94, 7.27, 23.29], [7.54, 4.22, 24.14], [-0.0, 8.78, 7.13], [8.28, 0.05, 7.36], [8.49, 2.76, 7.37], [6.04, 1.58, 7.37], [5.07, 2.92, 8.19], [7.6, 1.46, 8.68], [4.35, 4.33, 9.55], [4.21, 1.6, 9.54], [6.64, 2.84, 9.55], [-0.0, 8.78, 10.41], [5.07, 2.93, 11.12], [8.3, 3.0, 11.97], [5.92, 1.3, 11.97], [8.59, 0.09, 11.97], [7.6, 1.46, 12.78], [5.07, 0.0, 13.34], [6.9, 2.85, 14.16], [6.75, 0.16, 14.16], [9.16, 1.38, 14.16], [5.07, 2.93, 14.99], [7.6, 1.46, 15.74], [5.77, 1.54, 16.57], [5.92, 4.23, 16.57], [3.52, 3.01, 16.57], [5.07, 0.0, 17.39], [5.07, 2.93, 17.95], [4.37, 1.39, 18.77], [6.75, 3.09, 18.77], [4.09, 4.3, 18.77], [7.59, 1.48, 19.57], [-0.08, 8.78, 20.38], [3.43, 8.78, 21.45], [8.52, 2.7, 21.2], [6.08, 1.51, 21.06], [5.07, 2.93, 21.97], [7.51, 1.4, 22.48], [4.37, 4.3, 23.16], [4.23, 1.64, 23.16], [6.61, 2.84, 23.16], [4.95, 0.15, 24.14], [2.53, 4.39, 7.13], [5.75, 4.44, 7.36], [5.95, 7.15, 7.37], [3.5, 5.97, 7.37], [2.53, 7.31, 8.19], [5.07, 5.85, 8.68], [1.82, 8.72, 9.55], [1.67, 5.99, 9.54], [4.11, 7.23, 9.55], [2.53, 4.39, 10.41], [2.53, 7.32, 11.12], [5.77, 7.39, 11.97], [3.39, 5.69, 11.97], [6.05, 4.48, 11.97], [5.07, 5.85, 12.78], [2.53, 4.39, 13.34], [4.37, 7.24, 14.16], [4.22, 4.55, 14.16], [6.62, 5.77, 14.16], [2.53, 7.32, 14.99], [5.07, 5.85, 15.74], [3.23, 5.93, 16.57], [3.39, 8.62, 16.57], [0.98, 7.4, 16.57], [2.53, 4.39, 17.39], [2.53, 7.32, 17.95], [1.83, 5.78, 18.77], [4.22, 7.48, 18.77], [1.55, 8.69, 18.77], [5.06, 5.83, 19.57], [2.57, 4.46, 20.38], [5.79, 4.51, 21.07], [-4.25, 7.37, 21.46], [3.55, 6.03, 21.2], [2.41, 7.28, 22.09], [5.17, 5.81, 22.48], [1.67, 8.71, 23.24], [1.69, 5.96, 23.29], [4.31, 7.02, 23.87], [2.72, 4.42, 24.14], [-1.45, 7.53, 36.12], [0.0, 5.86, 35.53], [-2.17, 5.44, 34.81], [0.0, 5.86, 33.24], [-2.17, 5.44, 32.5], [-1.45, 7.53, 31.78], [-2.19, 5.45, 30.2], [-1.46, 7.56, 29.51], [-0.0, 5.88, 28.89], [-1.5, 7.59, 27.22], [-0.0, 5.86, 26.68], [-2.15, 5.47, 26.12], [5.79, 5.02, 36.12], [7.24, 3.35, 35.53], [5.07, 2.93, 34.81], [7.24, 3.35, 33.24], [5.07, 2.93, 32.5], [5.8, 5.02, 31.78], [5.07, 2.94, 30.18], [5.79, 5.03, 29.48], [7.23, 3.36, 28.74], [5.74, 5.03, 27.18], [7.24, 3.34, 26.41], [5.07, 2.93, 25.9], [0.0, 0.0, 36.12], [-3.62, 7.11, 35.53], [4.35, 6.69, 34.81], [-3.62, 7.11, 33.24], [4.34, 6.7, 32.5], [0.0, 0.0, 31.78], [4.36, 6.71, 30.2], [-0.0, 0.02, 29.45], [-3.63, 7.14, 28.79], [-0.01, -0.0, 27.07], [-3.64, 7.1, 26.53], [4.31, 6.74, 25.62], [2.9, 2.51, 36.12], [4.35, 0.84, 35.53], [2.17, 0.42, 34.81], [4.35, 0.84, 33.24], [2.17, 0.42, 32.5], [2.9, 2.51, 31.78], [2.16, 0.45, 30.2], [2.91, 2.53, 29.48], [4.34, 0.86, 28.74], [2.91, 2.47, 27.19], [4.33, 0.84, 26.42], [2.14, 0.36, 25.63], [2.17, 6.27, 36.12], [3.62, 4.61, 35.53], [1.45, 4.19, 34.81], [3.62, 4.6, 33.24], [1.45, 4.19, 32.5], [2.17, 6.28, 31.78], [1.46, 4.19, 30.2], [2.19, 6.3, 29.5], [3.62, 4.62, 28.74], [2.24, 6.29, 27.21], [3.62, 4.61, 26.42], [1.4, 4.19, 26.12], [6.52, 1.26, 36.12], [2.9, 8.37, 35.53], [0.73, 7.95, 34.81], [2.9, 8.37, 33.24], [0.72, 7.95, 32.5], [6.52, 1.26, 31.78], [0.73, 7.98, 30.2], [6.51, 1.28, 29.48], [2.9, 8.39, 28.78], [6.54, 1.29, 27.19], [2.89, 8.39, 26.52], [0.74, 7.91, 26.12], [-0.72, 3.77, 36.12], [0.73, 2.1, 35.53], [8.69, 1.68, 34.81], [0.73, 2.09, 33.24], [8.69, 1.68, 32.5], [-0.72, 3.77, 31.78], [8.69, 1.68, 30.2], [-0.72, 3.77, 29.49], [0.73, 2.11, 28.79], [-0.76, 3.7, 27.21], [0.74, 2.09, 26.53], [8.75, 1.67, 25.62]], "largest_force_eV_per_A": 0.015}, "run_times": ["structure search with the learned potential PET-MAD and D3 (244 atoms): 735 s on 16 vCPUs (AMD EPYC).", "r²SCAN+rVV10 potentials and edges of a bulk crystal in our DFT code (10 atoms): 10 s on 16 vCPUs (AMD EPYC).", "HSE06 band edges of a bulk crystal in our DFT code (10 atoms): 10 s on 16 vCPUs (AMD EPYC).", "r²SCAN+rVV10 relaxation of a slab in our DFT code, 3 runs (84 to 244 atoms): 65 to 525 s each on 16 vCPUs (AMD EPYC).", "r²SCAN+rVV10 single point of a slab in our DFT code (244 atoms): 253 s on 60 vCPUs (Intel Xeon).", "r²SCAN+rVV10 single point of a slab in our DFT code, 2 runs (84 to 160 atoms): 85 to 246 s each on 16 vCPUs (AMD EPYC, Intel Xeon)."]}